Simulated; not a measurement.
{"capacitor": "A film of wurtzite AlN (0001), 8 cation planes thick, at the polar bulk's lattice, between O-ended RuO₂(101) electrodes, polarised upwards, with one N vacancy in the outermost layer at the top face", "model": "It's a periodic stack at 0 K, which starts as one domain with abrupt, coherent interfaces, though the search may move their outermost anions. One slab of the electrode joins the film's top to the next image's bottom, which shorts the capacitor. The cell's area is 50.0 Å², each plane has 6 of the film's cations, and the electrodes are strained onto it. Unless a change is named, the film starts stoichiometric, in whole bilayers. Polarisation is counted from the flat, layered form's, so it points to the metal-polar face.", "method": "Plane-wave PAW DFT in VASP 6.6.1 at 520 eV, with 3 irreducible k-points, Gaussian smearing of 0.15 eV and no spin. For each face the learned potential PET-MAD proposed structures, from a basin-hopping search of the registry and the outermost atoms' places, at one orientation of the electrode. Where it found several low ones, they were ranked by three DFT steps each, in a film of 6 cation planes whose middle was held as in the bulk. The whole stack's atoms and its third cell vector were then relaxed in r²SCAN+rVV10, with PET-MAD proposing the steps. Every other method is a single point on that structure. In that relaxed stack PET-MAD tried 6 anions to take. After three DFT steps its best starts had 0.01 eV, 0.00 eV, 0.01 eV (from the unrelaxed site) and 0.03 eV over the one that was relaxed in r²SCAN+rVV10, as a neutral cell. We tried no start in which one of the electrode's own O refills the site. That could be far lower, so the vacancy may be only metastable. The defect repeats every 50 Å² (2.0×10¹⁴ cm⁻²), with its nearest image 5.4 Å away. A defect can trade electrons with the electrodes, and a charged one is then a sheet of charge, which can cost more than a dilute one would. The N goes to N₂ at 0 K, with no zero-point energy or correction of the molecule's binding. Where atoms took each other's sites, the defect is given where it ended. The emptied site is carried with the cation planes beside it. The bands' shifts are those of the electrostatic potential at the cations. A barrier is the distance from the Fermi level to the film's band edge, extrapolated to its outermost cations along the straight line of the electrostatic potential at its middle's atoms, whose slope is the field. In a polar (001) fluorite that line is fitted with a tail from each face, which falls to 31% a plane, so its field is the one that the middle would have without the faces' distortions. r²SCAN+rVV10's edges are those of a crystal that repeats the film's middle, on a Γ-centred mesh and without spin–orbit coupling. A layer's offset is null where it lacks a fifth or more of the bulk's anions.", "known_errors": "These energies have no measured values to be checked against. Faces of nearly the same energy can have very different barriers, and the search can miss a lower one. Between HfO₂, Hf₀.₅Zr₀.₅O₂ and ZrO₂ on one electrode, beyond the usual shift between those films, 30% of the barriers differed by over 0.25 eV (14% of their mean), and the worst by 2.5 eV, which can reverse the change on switching. So such a difference may come from the face that was found, and not from the film or electrode.", "numerical_checks": "The relaxation took 4 DFT points, and left a largest force of 0.028 eV/Å. A single point with spin gave no converged result.", "doubts": ["Some of these results are doubtful; see the notes after them."], "the_film's_bulk": {"lattice": "stress-free", "atoms_in_its_cell": 4, "that_cell's_r²SCAN+rVV10_edges_A": [3.101, 3.101, 4.968], "angles_deg": [90.0, 90.0, 120.0], "gaps_eV": {"r²SCAN+rVV10": 4.93, "PBEsol": 4.22, "LDA": 4.32, "RPBE": 4.34, "TASK": 6.01, "HSE06": 5.67}, "the_polar_phase's_r²SCAN+rVV10_polarisation_across_the_film_uC_per_cm2": 135.2, "its_PBEsol_optical_permittivity": 4.7}, "the_electrodes": {"crystal": "rutile RuO₂", "face": "O-ended RuO₂(101)", "r²SCAN+rVV10_bulk_a_b_c_A": [4.474, 4.474, 3.113], "principal_strains_to_fit_the_film_percent": [4.0, -1.5], "atomic_planes": 12, "atoms_in_its_first_plane": {"O": 4}}, "energy_to_make_it_eV": {"r²SCAN+rVV10": 4.35, "PBEsol": 3.82, "LDA": 4.28, "RPBE": 3.27, "the_methods_agree_in_sign": "yes", "PBEsol_on_a_finer_k-mesh": 3.83}, "without_the_defect": {"outcome": "It stays polar, with 97% of the bulk's polarisation across its middle.", "r²SCAN+rVV10_barriers_at_the_bottom_and_top_eV": {"for_electrons": [4.13, 2.74], "for_holes": [0.76, 2.15]}, "r²SCAN+rVV10_upward_field_MV_per_cm": -8.0}, "r²SCAN+rVV10_surroundings": {"the_emptied_site": {"height_above_the_bottom_cation_plane_A": 16.62, "its_nearest_atoms_before_A": "Al 1.84; Al 1.85; Al 1.86; Al 1.86; O 2.65; O 2.85; N 2.95; N 2.96", "and_after_A": "Al 1.75; Al 1.86; Al 1.87; Al 2.03; O 2.63; O 2.80; N 2.88; N 2.92"}, "electrons_that_the_electrode's_own_atoms_gain_at_the_bottom_and_top_by_Bader": [0.02, 0.56], "cation_planes_from_the_bottom": {"height_A": [0.0, 2.49, 4.97, 7.44, 9.91, 12.38, 14.85, 17.35], "cations'_offset_above_their_layer's_anions_A": [1.12, 0.55, 0.56, 0.56, 0.56, 0.56, 0.56, 0.58], "that_offset_in_the_bulk_A": [0.59, 0.59, 0.59, 0.59, 0.59, 0.59, 0.59, 0.59], "states_at_the_Fermi_level_per_eV_and_cation": [0.0089, 0.00079, 9e-05, 1.7e-05, 3.9e-05, 0.00041, 0.003, 0.016], "cations'_mean_Bader_charge_e": [2.42, 2.4, 2.4, 2.4, 2.4, 2.4, 2.27, 2.22], "that_offset_without_the_defect_A": [1.13, 0.56, 0.56, 0.56, 0.56, 0.56, 0.57, 0.57], "the_defect's_shift_of_the_bands_against_the_Fermi_level_eV": [-0.04, -0.09, -0.15, -0.21, -0.27, -0.33, -0.37, -0.42]}}, "r²SCAN+rVV10_structure": {"formula": "N47Al48O32Ru16", "cell_A": [[0.0, 5.371, 0.0], [-9.302, 0.0, 0.0], [-0.321, -0.745, 30.013]], "only_these_atoms_are_printed": "those within 4.5 Å of the defect", "the_emptied_site_x_y_z_A": [-1.58, 2.67, 16.62], "atoms_x_y_z_A": "N -7.81 0.88 14.23; N -4.69 0.92 14.27; N -0.05 3.58 14.29; N -3.16 3.60 14.34; N -1.60 0.88 14.36; Al -7.79 2.66 14.81; Al -1.60 2.70 14.86; Al -0.01 5.36 14.88; Al -4.70 2.69 14.91; Al -3.19 0.03 14.92; N -7.78 2.65 16.68; N -9.29 5.36 16.80; N -3.21 0.06 16.86; N -4.66 2.72 16.89; Al -1.54 0.93 17.26; Al -3.04 3.60 17.33; Al -7.63 0.93 17.38; Al -9.24 3.55 17.41; Al -4.89 0.91 17.42; O -2.25 3.80 18.90; O -1.58 1.16 18.97; Ru -0.63 2.79 19.64; Ru -3.03 0.10 19.77"}, "notes_on_the_results": {"doubts": ["In this stack, the bottom electrode's plane 1, counted from the film, rearranged, with atoms 1.2 Å (rms) from its crystal's sites.", "In the capacitor that it's compared with, the bottom electrode's plane 1, counted from the film, rearranged, with atoms 1.2 Å (rms) from its crystal's sites.", "In the capacitor that it's compared with, the bottom face reacted in the search and isn't abrupt, as the electrode took 2 of the film's N in each cell, against 6 of its cations in a plane."]}, "run_times": ["r²SCAN+rVV10 relaxation of the film's bulk crystal in VASP (4 atoms): 126 s on 32 vCPUs (AMD EPYC).", "r²SCAN+rVV10, PBEsol, LDA, RPBE, TASK band edges of the film's bulk crystal in VASP (4 atoms): 22 s on 32 vCPUs (AMD EPYC).", "HSE06 band edges of the film's bulk crystal in VASP (4 atoms): 49 s on 32 vCPUs (AMD EPYC).", "r²SCAN+rVV10 Berry phases and PBEsol optical permittivity of the film's bulk crystal in VASP (4 atoms): 206 s on 32 vCPUs (Intel Xeon).", "r²SCAN+rVV10 relaxation of an electrode's bulk crystal in VASP (6 atoms): 665 s on 16 vCPUs (AMD EPYC).", "r²SCAN+rVV10 relaxation and single points of a molecule in VASP (2 atoms): 178 s on 16 vCPUs (AMD EPYC).", "search for an interface's structure with the learned potential PET-MAD, 2 runs (96 atoms): 323 to 462 s each on 32 vCPUs (AMD EPYC, Intel Xeon).", "first relaxation of a capacitor with the learned potential PET-MAD, 8 runs (120 to 144 atoms): 17 to 25 s each on 8 vCPUs (AMD EPYC, Intel Xeon).", "r²SCAN+rVV10 relaxation of a capacitor in VASP, with steps from PET-MAD, 12 runs (120 to 144 atoms): 629 to 2,674 s each on 32 vCPUs (AMD EPYC, Intel Xeon).", "search for a defect's site with the learned potential PET-MAD, 2 runs (144 atoms): 63 to 96 s each on 32 vCPUs (AMD EPYC, Intel Xeon).", "r²SCAN+rVV10 single point of a capacitor in VASP, with Bader charges by critic2, 2 runs (143 to 144 atoms): 381 to 562 s each on 32 vCPUs (AMD EPYC).", "PBEsol, LDA, RPBE single points of a capacitor in VASP, 2 runs (143 to 144 atoms): 409 to 682 s each on 32 vCPUs (AMD EPYC).", "PBEsol single point of a capacitor in VASP, 2 runs (143 to 144 atoms): 448 to 570 s each on 32 vCPUs (AMD EPYC, Intel Xeon).", "r²SCAN+rVV10 single point of a capacitor with spin in VASP, 2 runs (143 to 144 atoms): 1,963 to 2,084 s each on 32 vCPUs (AMD EPYC).", "r²SCAN+rVV10 single point of a capacitor with spin in VASP, with no result: 5,986 s on 32 vCPUs (AMD EPYC).", "tighter r²SCAN+rVV10 single point of a capacitor with spin in VASP (144 atoms): 5,768 s on 32 vCPUs (Intel Xeon).", "TASK single point of a capacitor in VASP (144 atoms): 608 s on 32 vCPUs (AMD EPYC).", "r²SCAN+rVV10 band edges and Berry phase of a crystal that repeats the film's middle in VASP (4 atoms): 44 s on 32 vCPUs (AMD EPYC)."]}